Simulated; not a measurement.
{"formula": "Cd3(PO4)2", "space_group": "P2_1/c", "property": "effective masses", "method": {"name": "r²SCAN without spin–orbit coupling or phonons, as the bare bands' conductivity masses, averaged over each edge's carriers at 300 K", "program": "The DFT code and BoltzTraP2 26.3.1", "known_error": "In our tests against HSE06 with spin–orbit coupling, r²SCAN's mean masses were 8% off for the electrons of 12 semiconductors and 13% off for the holes of nine, which were mostly too light."}, "notes": ["A carrier's mass is the harmonic mean over directions.", "The distance to the next band is the least at one k-point, among the states within 0.1 eV of the edge.", "Coordinates of k are in the reciprocal axes of the conventional cell.", "The remaining notes are on the crystal's structure and ground state.", "The gap in r²SCAN is typically 20 to 30% too narrow, by our tests."], "caution": "The crystal's structure or ground state is in some doubt; see the notes after the results.", "values": {"electron_mass_mₑ": 0.41, "electron_masses_by_direction_mₑ": {"at 4° from the normal to the ab plane": 0.44, "across that direction": 0.4}, "electron_density_of_states_mass_mₑ": 0.41, "effective_density_of_conduction_states_at_300_K_per_cm3": 6.5e+18, "conduction_bottom_at": "Γ", "distance_to_the_next_conduction_band_eV": 1.86, "hole_mass_mₑ": 1.7, "hole_masses_by_direction_mₑ": {"at 6° from the normal to the ab plane": 1.2, "along b": 1.6, "at 6° from a": 3.4}, "hole_density_of_states_mass_mₑ": 1.8, "effective_density_of_valence_states_at_300_K_per_cm3": 6.1e+19, "valence_top_at": "zone-boundary point k = (0.5, 0, −1)", "distance_to_the_next_valence_band_eV": 0.19}, "structure": {"cell": {"a": 5.252, "b": 9.715, "c": 8.609, "beta": 127.88}, "sites": [["Cd", "2a", 0, 0, 0], ["Cd", "4e", 0.1611, 0.1341, 0.6731], ["P", "4e", 0.3248, 0.6855, 0.3233], ["O", "4e", 0.0719, 0.5925, 0.149], ["O", "4e", 0.2137, 0.6632, 0.7824], ["O", "4e", 0.3656, 0.6333, 0.5074], ["O", "4e", 0.3514, 0.173, 0.1436]], "relaxed_in": "r²SCAN", "starting_structure": "a guess, made by putting other elements into another crystal's structure, and relaxing or resizing it with learned potentials"}, "ground_state": {"method": "r²SCAN", "program": "dft", "energy_above_hull_meV_per_atom": 0, "magnetic_order": "none"}, "notes_on_the_results": {"notes": ["The remaining notes are on the crystal's structure and ground state.", "The crystal's relaxation moved far from the starting structure."]}, "run_times": {"this_property": ["r²SCAN single point with band energies, 6 runs (26 atoms, 36 k-points): from 12 s (bands at 46 k-points) to 41 s (bands at 320 k-points) on 16 vCPUs (Intel Xeon), summing to 2.9 min.", "BoltzTraP2, band interpolation and Boltzmann transport (26 atoms, 5 bands, 580 irreducible k-points): 16 s on 4 vCPUs (AMD EPYC).", "Together these used 47 vCPU-minutes."]}}